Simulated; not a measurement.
{"series": "The ideal strength of rutile-type crystals in shear on (1 1 0) along [0 0 1]", "what_changes": "the crystal", "about": "These values are gathered from the members' own records, and the series may have further members that aren't given here. A pair of members is compared in the methods that have both. The methods disagree on it if two put it in opposite orders, each by more than any stated margin, and it's otherwise too close to tell if one is within that margin. Signs are counted likewise. A percentage is null where the mean size is within the margin. Agreement between methods doesn't show that they're right.", "quantities": [{"quantity": "the peak stress, in GPa", "methods_and_checks": [{"for": ["rutile-type MgF2", "rutile-type SiO2", "rutile-type TiO2", "rutile-type GeO2", "rutile-type SnO2"], "about": "The ideal strength is the first peak of the true stress against the engineering strain, along a path that keeps the cell's periodicity and the symmetry that the load leaves. It is an upper bound for a crystal with no defects, and real ones usually fail far below it. Each functional followed its own path in VASP 6.6.1 (a patched build), but any value of HSE06's is an estimate from a single point. On the cases calculated so far, the main method missed its check against published measurements, most of them taken from abstracts or at second hand: a crystal's lowest limit in shear differed from the stress at an indenter's first pop-in by 38% (1.9 GPa) at the median of 22 crystals, and was the higher in 12, and the order was right in 83% of the pairs whose measurements differ by over 30%."}, {"for": ["rutile-type RuO2", "rutile-type IrO2"], "about": "The ideal strength is the first peak of the true stress against the engineering strain, along a path that keeps the cell's periodicity and the symmetry that the load leaves. It is an upper bound for a crystal with no defects, and real ones usually fail far below it. Each functional followed its own path in VASP 6.6.1 (a patched build). On the cases calculated so far, the main method missed its check against published measurements, most of them taken from abstracts or at second hand: a crystal's lowest limit in shear differed from the stress at an indenter's first pop-in by 38% (1.9 GPa) at the median of 22 crystals, and was the higher in 12, and the order was right in 83% of the pairs whose measurements differ by over 30%."}], "members": [{"member": "rutile-type MgF2", "r2SCAN": 11.0, "PBEsol": 9.82, "RPBE": 8.68, "HSE06": 10.6}, {"member": "rutile-type SiO2", "note": "In r²SCAN the path becomes unstable at about 17.6% strain and 39.3 GPa, which is 91% of its highest stress, by a soft phonon at q = (0.5, 0.5, 0). Beyond that the crystal would leave this path. It may fail there, or turn into a less symmetric form that carries more, which wasn't followed.", "r2SCAN": 43.4, "PBEsol": 40.6, "RPBE": 33.6, "HSE06": 43.1}, {"member": "rutile-type TiO2", "note": "In r²SCAN the path becomes unstable at about 2.4% strain and 3.1 GPa, which is 13% of its highest stress, by a soft phonon at Γ. Beyond that the crystal would leave this path. It may fail there, or turn into a less symmetric form that carries more, which wasn't followed.", "r2SCAN": 23.2, "PBEsol": 21.5, "RPBE": 19.2, "HSE06": 23.7}, {"member": "rutile-type GeO2", "note": "In r²SCAN the path becomes unstable at about 19.0% strain and 25.5 GPa, which is 89% of its highest stress, by a soft phonon at q = (0.5, 0.5, 0). Beyond that the crystal would leave this path. It may fail there, or turn into a less symmetric form that carries more, which wasn't followed.", "r2SCAN": 28.7, "PBEsol": 25.7, "RPBE": 19.9, "HSE06": 28.3}, {"member": "rutile-type RuO2", "note": "In r²SCAN the path becomes unstable at about 24.7% strain and 27.4 GPa, which is 92% of its highest stress, by a soft phonon at q = (0.5, 0.5, 0.5). Beyond that the crystal would leave this path. It may fail there, or turn into a less symmetric form that carries more, which wasn't followed. At the highest stress, r²SCAN has a state with moments of up to 1.12 μB that is 11.6 meV an atom lower. On the same structure its stress is about 25.5 GPa, against 29.8 without spin. That order isn't included.", "r2SCAN": 29.8, "PBEsol": 28.9, "RPBE": 23.7}, {"member": "rutile-type SnO2", "r2SCAN": 20.6, "PBEsol": 18.6, "RPBE": 16.0, "HSE06": 20.8}, {"member": "rutile-type IrO2", "note": "In r²SCAN the path becomes unstable at about 28.6% strain and 29.5 GPa, which is 91% of its highest stress, by a long elastic wave that runs along about (-0.4, 0, 0.9) in x, y and z and moves the atoms along (0, -1, 0). Beyond that the crystal would leave this path. It may fail there, or turn into a less symmetric form that carries more, which wasn't followed.", "r2SCAN": 32.3, "PBEsol": 30.7, "RPBE": 25.8}], "agreement": {"margin": 0.2, "all methods": {"on_each_member's_sign": {"agree": 7, "disagree": 0}, "on_each_pair's_order": {"agree": 21, "disagree": 0}}, "PBEsol against r2SCAN": {"on_each_member's_sign": {"agree": 7, "disagree": 0}, "on_each_pair's_order": {"agree": 21, "disagree": 0}, "mean_difference": -1.88, "mean_absolute_difference_as_percent_of_the_mean_size": 7.0, "mean_absolute_difference_in_changes_between_members_as_percent_of_their_mean_size": 7.8}, "RPBE against r2SCAN": {"on_each_member's_sign": {"agree": 7, "disagree": 0}, "on_each_pair's_order": {"agree": 21, "disagree": 0}, "mean_difference": -6.02, "mean_absolute_difference_as_percent_of_the_mean_size": 22.3, "mean_absolute_difference_in_changes_between_members_as_percent_of_their_mean_size": 26.7}, "HSE06 against r2SCAN": {"on_each_member's_sign": {"agree": 5, "disagree": 0}, "on_each_pair's_order": {"agree": 10, "disagree": 0}, "mean_difference": -0.08, "mean_absolute_difference_as_percent_of_the_mean_size": 1.4, "mean_absolute_difference_in_changes_between_members_as_percent_of_their_mean_size": 3.3}}}, {"quantity": "the strain at the peak, in per cent", "methods_and_checks": [{"for": ["rutile-type MgF2", "rutile-type SiO2", "rutile-type TiO2", "rutile-type GeO2", "rutile-type SnO2"], "about": "The ideal strength is the first peak of the true stress against the engineering strain, along a path that keeps the cell's periodicity and the symmetry that the load leaves. It is an upper bound for a crystal with no defects, and real ones usually fail far below it. Each functional followed its own path in VASP 6.6.1 (a patched build), but any value of HSE06's is an estimate from a single point. On the cases calculated so far, the main method missed its check against published measurements, most of them taken from abstracts or at second hand: a crystal's lowest limit in shear differed from the stress at an indenter's first pop-in by 38% (1.9 GPa) at the median of 22 crystals, and was the higher in 12, and the order was right in 83% of the pairs whose measurements differ by over 30%."}, {"for": ["rutile-type RuO2", "rutile-type IrO2"], "about": "The ideal strength is the first peak of the true stress against the engineering strain, along a path that keeps the cell's periodicity and the symmetry that the load leaves. It is an upper bound for a crystal with no defects, and real ones usually fail far below it. Each functional followed its own path in VASP 6.6.1 (a patched build). On the cases calculated so far, the main method missed its check against published measurements, most of them taken from abstracts or at second hand: a crystal's lowest limit in shear differed from the stress at an indenter's first pop-in by 38% (1.9 GPa) at the median of 22 crystals, and was the higher in 12, and the order was right in 83% of the pairs whose measurements differ by over 30%."}], "members": [{"member": "rutile-type MgF2", "r2SCAN": 24.5, "PBEsol": 24.5, "RPBE": 23.4}, {"member": "rutile-type SiO2", "note": "In r²SCAN the path becomes unstable at about 17.6% strain and 39.3 GPa, which is 91% of its highest stress, by a soft phonon at q = (0.5, 0.5, 0). Beyond that the crystal would leave this path. It may fail there, or turn into a less symmetric form that carries more, which wasn't followed.", "r2SCAN": 22.5, "PBEsol": 22.8, "RPBE": 21.0}, {"member": "rutile-type TiO2", "note": "In r²SCAN the path becomes unstable at about 2.4% strain and 3.1 GPa, which is 13% of its highest stress, by a soft phonon at Γ. Beyond that the crystal would leave this path. It may fail there, or turn into a less symmetric form that carries more, which wasn't followed.", "r2SCAN": 24.5, "PBEsol": 24.5, "RPBE": 22.9}, {"member": "rutile-type GeO2", "note": "In r²SCAN the path becomes unstable at about 19.0% strain and 25.5 GPa, which is 89% of its highest stress, by a soft phonon at q = (0.5, 0.5, 0). Beyond that the crystal would leave this path. It may fail there, or turn into a less symmetric form that carries more, which wasn't followed.", "r2SCAN": 24.5, "PBEsol": 24.5, "RPBE": 22.9}, {"member": "rutile-type RuO2", "note": "In r²SCAN the path becomes unstable at about 24.7% strain and 27.4 GPa, which is 92% of its highest stress, by a soft phonon at q = (0.5, 0.5, 0.5). Beyond that the crystal would leave this path. It may fail there, or turn into a less symmetric form that carries more, which wasn't followed. At the highest stress, r²SCAN has a state with moments of up to 1.12 μB that is 11.6 meV an atom lower. On the same structure its stress is about 25.5 GPa, against 29.8 without spin. That order isn't included.", "r2SCAN": 28.9, "PBEsol": 28.0, "RPBE": 25.2}, {"member": "rutile-type SnO2", "r2SCAN": 28.0, "PBEsol": 28.0, "RPBE": 28.0}, {"member": "rutile-type IrO2", "note": "In r²SCAN the path becomes unstable at about 28.6% strain and 29.5 GPa, which is 91% of its highest stress, by a long elastic wave that runs along about (-0.4, 0, 0.9) in x, y and z and moves the atoms along (0, -1, 0). Beyond that the crystal would leave this path. It may fail there, or turn into a less symmetric form that carries more, which wasn't followed.", "r2SCAN": 33.9, "PBEsol": 31.5, "RPBE": 30.3}], "agreement": {"margin": 2.0, "all methods": {"on_each_member's_sign": {"agree": 7, "disagree": 0}, "on_each_pair's_order": {"agree": 13, "disagree": 0, "too_close_to_tell": 8}}, "PBEsol against r2SCAN": {"on_each_member's_sign": {"agree": 7, "disagree": 0}, "on_each_pair's_order": {"agree": 14, "disagree": 0, "too_close_to_tell": 7}, "mean_difference": -0.429, "mean_absolute_difference_as_percent_of_the_mean_size": 1.9, "mean_absolute_difference_in_changes_between_members_as_percent_of_their_mean_size": 21.3}, "RPBE against r2SCAN": {"on_each_member's_sign": {"agree": 7, "disagree": 0}, "on_each_pair's_order": {"agree": 13, "disagree": 0, "too_close_to_tell": 8}, "mean_difference": -1.87, "mean_absolute_difference_as_percent_of_the_mean_size": 7.0, "mean_absolute_difference_in_changes_between_members_as_percent_of_their_mean_size": 34.8}}}]}